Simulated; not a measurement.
{"formula": "Sc2NbMn5B2", "space_group": "P4/mbm", "property": "orbital make-up of the electronic states", "method": {"name": "r²SCAN, with Löwdin's projections of the states", "program": "our DFT code", "known_error": "In our tests on 61 crystals, our DFT code and VASP agreed within 0.05 eV on a centre and 1 point on a share nine times in ten, but another choice of orbitals often changes a share by 10 to 60% of itself, and typically moves a centre by 0.1 eV, or by 0.3 for an early metal's d and 0.7 for a metal's p."}, "notes": ["Our DFT code projects the states on free atoms' orbitals, made orthogonal by Löwdin's method, and our own script averages over energy, so counts and shares are approximate.", "A shell's centre is the mean energy of the middle 80% of its filled states, over all its element's atoms, and its marks are the means around their 10% and 90% points. Its count includes its share of the bonds, so a formally empty shell has one too.", "Energies are from the Fermi level, and states are counted down to −12 eV, or −17 for Sc 3d, Nb 4d and B 2p. A shell may have gaps between its marks, so its centre is a mean and needn't be a level. Weight in a distant band can pull a mark far out, and the centre too.", "Densities of states are of both spins, and are converged to about 5%, except beside narrow peaks and in dips. Those at the Fermi level are averaged over about 0.1 eV, so beside a steep edge they take in its tail.", "The rest of the states lies in shells that aren't named, such as most elements' outer s, or in no orbital, as between the atoms. Most metals' empty p shells aren't projected on, so their neighbours' counts and shares take in part of that weight.", "The d shell of Sc is wide enough to take in part of the neighbours' states, so its weight in the filled states and at the Fermi level can be too high.", "The remaining notes are on the crystal's structure and ground state.", "r²SCAN can give a metal moments that are too large, or that the real one lacks, and can choose the wrong order."], "structure": {"cell": {"a": 9.193, "c": 3.123}, "sites": [["Sc", "4g", 0.1758, 0.6758, 0], ["Nb", "2a", 0, 0, 0], ["Mn", "2c", 0, 0.5, 0.5], ["Mn", "8j", 0.0687, 0.2241, 0.5], ["B", "4g", 0.3825, 0.8825, 0]], "relaxed_in": "r²SCAN", "starting_structure": "a guess, made by putting other elements into a known structure and scaling its cell"}, "values": {"filled_shells": {"Sc 3d": {"electrons_per_atom": 1.9, "centre_eV": -1.94, "lower_mark_eV": -4.8, "upper_mark_eV": -0.3}, "Nb 4d": {"electrons_per_atom": 4.4, "centre_eV": -2.25, "lower_mark_eV": -3.9, "upper_mark_eV": -0.8}, "Mn 3d": {"electrons_per_atom": 5.7, "centre_eV": -2.39, "lower_mark_eV": -4.1, "upper_mark_eV": -0.8}, "B 2p": {"electrons_per_atom": 2.8, "centre_eV": -3.46, "lower_mark_eV": -5.4, "upper_mark_eV": -1.3}}, "states_at_the_fermi_level_per_eV_per_atom": 0.52, "mean_states_per_eV_per_atom_in_ranges_from_the_fermi_level": {"−1.5 to 0 eV": 0.72, "−0.3 to 0 eV": 0.55, "0 to 0.3 eV": 0.47, "0 to 1.5 eV": 0.8}, "shares_at_the_fermi_level_percent": {"Mn 3d": 54, "Sc 3d": 19, "Nb 4d": 7, "B 2p": 5, "the rest": 15}, "states_at_the_fermi_level_per_eV_per_atom_of_its_element": {"Sc 3d": 0.49, "Nb 4d": 0.36, "Mn 3d": 0.56, "B 2p": 0.13}}, "ground_state": {"method": "r²SCAN", "program": "our DFT code", "energy_above_hull_meV_per_atom": 140, "magnetic_order": "ferrimagnetic"}, "notes_on_the_results": {"notes": ["Within 1.5 eV of the Fermi level the density of states, per eV and atom and averaged over about 0.1 eV, is highest (1.16) at +1.10 eV. Within 1.5 eV of the Fermi level it is lowest (0.47) at +0.20 eV."]}, "run_times": {"this_property": ["Our DFT code, r²SCAN single point with density of states (20 atoms, 176 k-points, 1,029-point k-mesh for the density of states, spin-polarised): 2.6 min on 16 vCPUs (Intel Xeon)."]}}